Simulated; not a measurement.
{"subject": "Segregation of Ti to the Σ19 (331)[1-10] symmetric tilt boundary of Cu (fcc)", "series": ["Guests at the Σ19 (331)[1-10] symmetric tilt boundary of Cu (fcc), in which the guest changes", "Ti at the grain boundaries of Cu (fcc), in which the boundary changes", "Ti at the Σ19 (331)[1-10] symmetric tilt boundary of fcc metals, in which the host changes"], "method": "Plane-wave PAW r²SCAN, at a cutoff of 450 eV, with no spin–orbit coupling, zero-point energy or entropy. The periodic cell has 224 sites and one guest for every 1.11 nm² of the boundary, 10.1 Å from its images. Its size is fixed, and its second boundary, whose atoms are held, is 11.7 Å away. The learned potential PET-MAD proposed forms at the boundary from 24 starts. r²SCAN relaxed 7 of those forms, mostly the likeliest to be lowest. The perfect crystal, in a cell of 108 sites, was searched likewise. The starts had the guest both on sites and in holes, and an atom that it replaces goes to the perfect crystal. A guest beside a vacancy wasn't tried, and a large one may lie lower there. Relaxations ran to 0.015 eV/Å, looser than the program's default, on 4 k-points with a Gaussian smearing of 0.25 eV. Each energy is a single point on 24 k-points, at a smearing of 0.15 eV, with a search for lower electronic states, extrapolated to no smearing. In those the program solves a few k-points and interpolates to the rest, which isn't its default, and the search's trials take a coarser mesh. The other cells' meshes are about as dense. The other methods are such single points on r²SCAN's lowest structures, scaled to their own volume of Cu: PBEsol (360 eV, lengths × 0.9964) and RPBE (360 eV, lengths × 1.0269). Neighbours are an element's atoms up to 1.25 times as far as its nearest. A segregation energy is a form's energy less that of the guest's lowest form in the perfect crystal, so a negative one means that the boundary binds it. Whether the guest would dissolve or precipitate isn't tested.", "known_errors": "In our tests on 14 cases in metals, twice the area moved the lowest segregation energy by 0.04 eV on average (6% of the mean size, and at most 0.20 eV), and the change in the work of separation by 0.05 eV on average (5% of the mean size, and at most 0.39 eV). Harder searches on other potentials found a form over 0.05 eV lower, in the bulk or at the boundary, in none of 40 random cases, and on the faces in 1 of 40.", "lab_check": "This sort missed its lab check, of segregation energies in metals. Differences between guests' enthalpies in one metal were off by 0.43 eV, or 139% of their measured size. The median of three of our higher-energy boundaries stood for a polycrystal. Ours is the lowest site's energy at 0 K, while a measurement is made hot, and averages over many sites.", "clean_boundary": {"method": "r²SCAN", "crystal": "fcc", "sigma": 19, "disorientation_deg": 26.53, "energy_J_m2": 0.893, "excess_volume_A": 0.22, "work_of_separation_J_m2": 2.73, "roomiest_hole_radius_A": 2.01, "roomiest_hole_radius_in_the_bulk_A": 1.79, "repeat_in_coincidence_cells": 2, "found_by": "A search of 4,883 trials on interatomic potentials, ranked by the learned PET-MAD, varied the grains' slide, the boundary's number of atoms and its repeat, at the crystal's composition. r²SCAN relaxed the lowest candidates, and this is the lowest of those that ended soundly, or the simplest that ties with it. Another form lies within 3% of its energy."}, "in_the_perfect_crystal": [{"form": "in place of Cu", "r²SCAN": {"site_without_the_guest": {"neighbours": "12 Cu at a mean 2.53 Å", "Voronoi_volume_A3": 11.4}, "guest_to_neighbours_A": {"Cu": [2.57, 2.57, 2.57, 2.57, 2.57, 2.57, 2.57, 2.57, 2.57, 2.57, 2.57, 2.57]}, "guest_Voronoi_volume_A3": 12.0, "largest_move_of_the_host_A": 0.04, "guest_Bader_charge_e": 1.39}}], "at_the_boundary": [{"form": "in place of Cu, 2.3 Å from the plane", "such_places_per_nm2": 7.18, "r²SCAN": {"site_without_the_guest": {"neighbours": "13 Cu at a mean 2.61 Å", "Voronoi_volume_A3": 12.1}, "guest_to_neighbours_A": {"Cu": [2.56, 2.56, 2.61, 2.62, 2.63, 2.64, 2.64, 2.64, 2.66, 2.66, 2.7, 2.74, 2.74]}, "guest_Voronoi_volume_A3": 12.7, "largest_move_of_the_host_A": 0.12, "guest_Bader_charge_e": 1.41, "segregation_energy_eV": -0.36}}, {"form": "in place of Cu, on the plane", "such_places_per_nm2": 7.18, "r²SCAN": {"site_without_the_guest": {"neighbours": "11 Cu at a mean 2.56 Å", "Voronoi_volume_A3": 12.4}, "guest_to_neighbours_A": {"Cu": [2.42, 2.56, 2.56, 2.59, 2.59, 2.6, 2.66, 2.67, 2.77, 2.77, 2.86]}, "guest_Voronoi_volume_A3": 13.6, "largest_move_of_the_host_A": 0.21, "guest_Bader_charge_e": 1.41, "segregation_energy_eV": -0.23}}, {"form": "in place of Cu, 1.7 Å from the plane (the roomiest site)", "such_places_per_nm2": 7.18, "r²SCAN": {"site_without_the_guest": {"neighbours": "10 Cu at a mean 2.51 Å", "Voronoi_volume_A3": 12.4}, "guest_to_neighbours_A": {"Cu": [2.41, 2.53, 2.53, 2.58, 2.59, 2.66, 2.66, 2.71, 2.71, 2.72, 2.9]}, "guest_Voronoi_volume_A3": 13.6, "largest_move_of_the_host_A": 0.23, "guest_Bader_charge_e": 1.4, "segregation_energy_eV": -0.22}}, {"form": "in place of Cu, 3.3 Å from the plane", "such_places_per_nm2": 7.18, "r²SCAN": {"site_without_the_guest": {"neighbours": "12 Cu at a mean 2.54 Å", "Voronoi_volume_A3": 11.6}, "guest_to_neighbours_A": {"Cu": [2.5, 2.55, 2.55, 2.56, 2.57, 2.6, 2.6, 2.6, 2.6, 2.65, 2.65, 2.65]}, "guest_Voronoi_volume_A3": 12.3, "largest_move_of_the_host_A": 0.14, "guest_Bader_charge_e": 1.39, "segregation_energy_eV": -0.04}}, {"form": "in place of Cu, 1.8 Å from the plane", "such_places_per_nm2": 7.18, "r²SCAN": {"site_without_the_guest": {"neighbours": "11 Cu at a mean 2.51 Å", "Voronoi_volume_A3": 11.7}, "guest_to_neighbours_A": {"Cu": [2.5, 2.5, 2.54, 2.55, 2.55, 2.56, 2.57, 2.57, 2.68, 2.68, 2.73]}, "guest_Voronoi_volume_A3": 13.0, "largest_move_of_the_host_A": 0.19, "guest_Bader_charge_e": 1.38, "segregation_energy_eV": -0.02}}, {"form": "in place of Cu, 3.5 Å from the plane", "such_places_per_nm2": 7.18, "r²SCAN": {"site_without_the_guest": {"neighbours": "12 Cu at a mean 2.52 Å", "Voronoi_volume_A3": 11.3}, "guest_to_neighbours_A": {"Cu": [2.51, 2.52, 2.56, 2.56, 2.56, 2.56, 2.56, 2.56, 2.57, 2.57, 2.61, 2.61]}, "guest_Voronoi_volume_A3": 11.9, "largest_move_of_the_host_A": 0.08, "guest_Bader_charge_e": 1.39, "segregation_energy_eV": 0.07}}, {"form": "in place of Cu, 2.7 Å from the plane (the tightest site)", "such_places_per_nm2": 7.18, "r²SCAN": {"site_without_the_guest": {"neighbours": "12 Cu at a mean 2.51 Å", "Voronoi_volume_A3": 11.1}, "guest_to_neighbours_A": {"Cu": [2.5, 2.51, 2.51, 2.51, 2.55, 2.55, 2.55, 2.55, 2.56, 2.56, 2.57, 2.69]}, "guest_Voronoi_volume_A3": 11.7, "largest_move_of_the_host_A": 0.13, "guest_Bader_charge_e": 1.38, "segregation_energy_eV": 0.12}}], "lowest_form": {"segregation_energy_eV": {"r²SCAN": -0.36, "PBEsol": -0.36, "RPBE": -0.29}, "agreement": "The methods agree on the sign. In r²SCAN, PBEsol and RPBE the boundary binds the guest. They span 0.07 eV, or 19% of the largest."}, "cohesion": {"method": "The cell is parted at the weakest cut that was found for the clean boundary (others may be as weak) by 13 Å of vacuum, with a dipole correction, and relaxed. The change in the work of separation is the guest's energy on the faces less that in its lowest form at the boundary (Rice and Wang's measure), so a positive one strengthens it and a negative one embrittles it. This is ideal brittle parting, with no plasticity, and it matters only as far as the guest gathers there. r²SCAN relaxed 3 of the potential's forms on the faces.", "lab_check": "This sort passed its lab check, of the sign of a guest's effect on cohesion in metals. Most of those measurements are loose, and the size of the change is unchecked.", "with_the_guest_in_its_lowest_form_on_or_just_under_either_face": {"form": "in place of Cu, 2.2 Å beneath the outermost plane of a face", "r²SCAN": {"site_without_the_guest": {"neighbours": "12 Cu at a mean 2.53 Å", "Voronoi_volume_A3": 11.4}, "guest_to_neighbours_A": {"Cu": [2.42, 2.56, 2.56, 2.57, 2.57, 2.6, 2.6, 2.6, 2.6, 2.64, 2.64, 2.64]}, "guest_Voronoi_volume_A3": 12.1, "largest_move_of_the_host_A": 0.18, "guest_Bader_charge_e": 1.4, "change_in_work_function_eV": -0.06, "segregation_energy_eV": -0.29}, "change_in_work_of_separation_eV_per_guest": {"r²SCAN": 0.07, "PBEsol": 0.08, "RPBE": 0.04}, "at_this_coverage": {"r²SCAN": {"J_m2": 0.01, "percent_of_the_clean_work": 0.4}}, "agreement": "In r²SCAN and PBEsol it raises the work of separation of the boundary. In RPBE the value is within 0.05 eV of zero. They span 0.04 eV, or 50% of the largest."}, "with_the_guest_left_where_that_cut_finds_it": "the same form"}, "structure": {"about": "The lowest form at the boundary, relaxed in r²SCAN, in Å, from the guest outwards. The boundary is normal to z.", "cell": [[10.113, 0.0, 0.0], [5.057, 11.021, 0.0], [0.0, 0.0, 23.415]], "atoms": "Ti 0.00 0.00 0.00; Cu 2.56 0.04 0.03; Cu -2.56 0.05 0.02; Cu 1.28 -1.77 1.43; Cu -1.29 -1.77 1.43; Cu -1.28 2.22 0.59; Cu 1.28 2.22 0.59; Cu 1.28 -2.06 -1.04; Cu -1.28 -2.06 -1.04; Cu -1.28 1.45 -1.83; Cu 1.28 1.45 -1.83; Cu 0.00 -0.59 -2.64; Cu -1.27 0.60 2.35; Cu 1.28 0.60 2.35; Cu 0.00 -1.26 3.41; Cu 0.00 -3.61 0.51; Cu 2.52 -0.58 -2.60; Cu -2.52 -0.58 -2.60; Cu 0.00 3.51 -1.18; Cu 3.80 -1.72 1.40; Cu -3.80 -1.72 1.40; Cu 0.00 4.25 1.20; Cu -3.80 -2.02 -1.03; Cu 3.80 -2.02 -1.03; Cu 3.80 2.22 0.58; Cu -3.80 2.22 0.58; Cu 3.80 1.44 -1.80; Cu -3.80 1.44 -1.81; Cu -2.54 -1.26 3.43; Cu 2.54 -1.26 3.43; Cu 2.54 -3.62 0.51; Cu -2.54 -3.62 0.51; Cu 0.00 -4.02 -2.01; Cu -2.53 3.52 -1.19; Cu 2.53 3.52 -1.19; Cu 0.00 1.94 4.06; Cu -3.79 0.61 2.35; Cu 3.80 0.61 2.35; Cu 1.27 0.87 -4.27; Cu -1.27 0.87 -4.27; Cu 1.27 -2.58 -3.56; Cu -1.26 -2.58 -3.56; Cu 0.00 2.92 -3.56; Cu 5.06 0.05 0.00; Cu -2.54 4.27 1.20; Cu 2.54 4.27 1.20; Cu 2.54 -4.03 -2.01; Cu -2.53 1.94 4.07; Cu -2.54 -4.03 -2.01; Cu 2.54 1.94 4.07; Cu -1.27 3.85 3.23; Cu -1.26 0.07 5.03; Cu 1.27 3.85 3.23; Cu 1.27 0.07 5.03; Cu 0.00 -1.15 -5.14; Cu -2.53 2.94 -3.56; Cu 2.54 2.94 -3.56; Cu -1.26 -3.28 4.05; Cu 1.27 -3.28 4.05; Cu 1.26 -4.87 2.27; Cu -1.26 -4.87 2.27; Cu -1.26 -5.47 -0.45; Cu 1.27 -5.47 -0.45; Cu -5.06 -0.58 -2.61; Cu -3.79 0.87 -4.25; Cu 3.79 0.87 -4.25; Cu -3.79 -2.57 -3.55; Cu 3.79 -2.57 -3.55; Cu -2.53 -1.14 -5.12; Cu 2.53 -1.14 -5.12; Cu -1.26 4.98 -2.86; Cu 1.26 4.98 -2.86; Cu 0.00 -1.96 5.79; Cu -5.06 -1.27 3.42; Cu -5.06 -3.61 0.52; Cu 5.06 3.53 -1.19; Cu -3.79 0.07 5.03; Cu 3.80 3.85 3.23; Cu 3.80 0.07 5.03; Cu 0.00 2.34 -5.93; Cu 0.00 -4.58 -4.50; Cu -3.79 -3.29 4.04; Cu -3.79 -4.88 2.27; Cu -2.52 -1.96 5.80; Cu 2.53 -1.96 5.80; Cu -3.80 -5.49 -0.44; Cu 5.06 4.26 1.20; Cu -5.06 -4.01 -1.99; Cu -1.26 3.51 5.64; Cu 1.27 3.51 5.64; Cu 0.00 1.52 6.59; Cu 5.06 1.94 4.06; Cu 1.27 0.32 -6.69; Cu -1.26 0.32 -6.69; Cu 5.06 2.93 -3.55; Cu -2.53 2.34 -5.93; Cu 2.53 2.34 -5.93; Cu 3.79 4.99 -2.86; Cu -2.53 -4.58 -4.50; Cu 2.53 -4.58 -4.50; Cu -1.26 -3.13 -6.07; Cu 1.27 -3.14 -6.07; Cu 1.27 4.43 -5.30; Cu -1.26 4.43 -5.30; Cu 0.00 -5.44 4.62; Cu -2.53 1.52 6.59; Cu 2.53 1.52 6.59; Cu -5.06 -1.14 -5.12; Cu -2.52 -5.44 4.63; Cu 2.53 -5.44 4.63; Cu -1.26 -0.50 7.46; Cu 1.27 -0.50 7.46; Cu 3.80 3.51 5.64; Cu -3.79 0.32 -6.69; Cu 3.80 0.32 -6.69; Cu -1.26 -4.05 6.42; Cu 1.27 -4.05 6.42; Cu 0.00 -1.56 -7.64; Cu -3.79 -3.13 -6.07; Cu 3.80 4.43 -5.30; Cu -5.05 -1.96 5.80; Cu 6.32 3.85 3.23; Cu 5.06 2.34 -5.92; Cu -5.06 -4.58 -4.49; Cu -6.32 -3.29 4.04; Cu -2.53 -1.56 -7.64; Cu 2.53 -1.56 -7.64; Cu -6.32 -4.88 2.27; Cu -3.79 -0.50 7.45; Cu -6.32 -5.49 -0.44; Cu 3.79 -0.50 7.45; Cu 5.06 1.52 6.59; Cu 0.00 1.65 -8.31; Cu -3.79 -4.05 6.42; Cu 6.32 4.99 -2.86; Cu 0.00 -2.56 8.16; Cu -1.26 3.67 -7.67; Cu 1.27 3.67 -7.67; Cu -5.05 -5.44 4.61; Cu 0.00 4.95 7.22; Cu -1.26 2.95 8.16; Cu 1.27 2.95 8.16; Cu 0.00 -5.20 -7.10; Cu -2.53 1.65 -8.31; Cu 2.53 1.65 -8.31; Cu -2.53 -2.56 8.16; Cu 2.53 -2.56 8.16; Cu -2.53 4.95 7.22; Cu 2.53 4.95 7.22; Cu 0.00 0.94 9.10; Cu -2.53 -5.20 -7.10; Cu 2.53 -5.20 -7.10; Cu 6.32 3.51 5.64; Cu -1.26 -3.46 -8.48; Cu 1.27 -3.46 -8.48; Cu -5.05 -1.56 -7.64; Cu -6.32 -3.13 -6.07; Cu 3.80 3.67 -7.67; Cu 6.32 4.43 -5.30; Cu -1.26 -0.24 -9.37; Cu 1.27 -0.24 -9.37; Cu 3.79 2.95 8.16; Cu -2.53 0.94 9.09; Cu 2.53 0.94 9.09; Cu 5.06 1.65 -8.31; Cu -6.32 -4.05 6.42; Cu -3.79 -3.46 -8.48; Cu -5.05 -2.56 8.16; Cu -1.26 -1.07 9.90; Cu 1.27 -1.07 9.90; Cu -1.26 -4.63 8.86; Cu 1.27 -4.63 8.86; Cu -3.79 -0.24 -9.37; Cu 3.80 -0.24 -9.37; Cu 5.06 4.95 7.22; Cu -5.05 -5.20 -7.10; Cu 5.06 0.94 9.10; Cu 6.32 3.67 -7.67; Cu -1.26 2.05 -10.33; Cu 1.27 2.05 -10.33; Cu -3.79 -1.07 9.90; Cu 3.79 -1.07 9.90; Cu 0.00 4.38 9.73; Cu -3.79 -4.63 8.86; Cu 6.32 2.95 8.16; Cu -1.26 5.27 -9.45; Cu 1.27 5.27 -9.45; Cu -2.53 4.38 9.73; Cu 2.53 4.38 9.73; Cu 0.00 -3.16 10.53; Cu -1.26 2.38 10.67; Cu 1.27 2.39 10.67; Cu -6.32 -3.46 -8.48; Cu -3.79 2.05 -10.33; Cu 3.80 2.05 -10.33; Cu 0.00 -3.86 -10.51; Cu -2.53 -3.16 10.53; Cu 2.53 -3.16 10.53; Cu -1.26 -1.84 -11.14; Cu 1.27 -1.84 -11.14; Cu 3.80 5.27 -9.45; Cu -2.53 -3.86 -10.51; Cu 2.53 -3.86 -10.51; Cu -3.79 2.38 10.67; Cu 3.79 2.38 10.67; Cu 0.00 0.31 11.70; Cu 5.06 4.38 9.73; Cu -6.32 -4.63 8.86; Cu 0.00 3.95 -11.17; Cu -3.79 -1.84 -11.14; Cu 3.80 -1.84 -11.14; Cu -2.53 0.31 11.70; Cu 2.53 0.31 11.70; Cu -5.05 -3.16 10.53; Cu -2.53 3.95 -11.17; Cu 2.53 3.95 -11.17; Cu -5.05 -3.86 -10.51; Cu 1.27 -5.19 11.29; Cu -1.26 -5.19 11.29; Cu 6.32 5.27 -9.45; Cu 5.06 0.31 11.70; Cu 5.06 3.95 -11.17; Cu -3.79 -5.19 11.29; Cu -6.32 -5.19 11.29"}, "run_times": ["relaxations with the learned potential PET-MAD, which propose the guest's sites, 3 runs (108 to 224 atoms): 96 to 339 s each on 16 vCPUs (AMD EPYC, Intel Xeon).", "r²SCAN relaxation, 4 runs (108 to 109 atoms): 95 to 452 s each on 8 vCPUs (AMD EPYC).", "r²SCAN single point, with a search for lower electronic states, in the DFT code, 2 runs (108 atoms): 354 to 633 s each on 16 vCPUs (AMD EPYC).", "PBEsol stresses of the perfect crystal, for its lattice, in the DFT code (1 atoms): 4 s on 16 vCPUs (AMD EPYC).", "PBEsol single point, with a search for lower electronic states, in the DFT code, 2 runs (108 atoms): 319 to 601 s each on 8 vCPUs (AMD EPYC).", "RPBE stresses of the perfect crystal, for its lattice, in the DFT code (1 atoms): 5 s on 16 vCPUs (AMD EPYC).", "RPBE single point, with a search for lower electronic states, in the DFT code, 2 runs (108 atoms): 466 to 1,300 s each on 8 vCPUs (AMD EPYC).", "r²SCAN relaxation, 3 runs (224 atoms): 172 to 305 s each on 16 vCPUs (AMD EPYC).", "r²SCAN relaxation, 7 runs (224 atoms): 257 to 834 s each on 32 vCPUs (AMD EPYC, Intel Xeon).", "r²SCAN single point, with a search for lower electronic states, in the DFT code (224 atoms): 1,087 s on 32 vCPUs (AMD EPYC).", "r²SCAN single point, with a search for lower electronic states, in the DFT code, 8 runs (224 atoms): 49 to 82 s each on one H100.", "PBEsol single point, with a search for lower electronic states, in the DFT code, 2 runs (224 atoms): 41 to 51 s each on one H100.", "PBEsol single point, with a search for lower electronic states, in the DFT code, 2 runs (224 atoms): 33 to 48 s each on one H200.", "RPBE single point, with a search for lower electronic states, in the DFT code, 2 runs (224 atoms): 41 to 58 s each on one H100.", "RPBE single point, with a search for lower electronic states, in the DFT code, 2 runs (224 atoms): 34 to 49 s each on one H200.", "r²SCAN relaxation, 4 runs (224 atoms): 18 to 39 s each on one H100.", "r²SCAN single point, with a search for lower electronic states, in the DFT code (224 atoms): 93 s on one H200."]}